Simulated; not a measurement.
{"formula": "La2Ta2O7F2", "space_group": "C2/m", "property": "Bader charges", "method": {"name": "r²SCAN, with Bader's analysis of the density", "program": "our DFT code", "known_error": "In our tests on over 100 crystals, our DFT code's and VASP's mean charges of an element differed by 0.01 e in the median, and by about 0.3 e at most, in perchlorates, where our DFT code's match a calculation with all the electrons."}, "notes": ["Sites are numbered by element in the order of the structure's list, and are given only where an element's atoms differ by 0.05 e or more.", "A Bader charge is not an oxidation state: in a salt it's usually smaller, and in an alloy it also counts how the atoms share the space.", "Our own script averages the atoms' charges, and gives any maximum of the density on a bond between two like atoms of a non-metal or metalloid to those atoms.", "The values leave out spin–orbit coupling.", "The remaining notes are on the crystal's structure and ground state.", "In a wide-gap oxide of Ti, V, Nb, Ta, Mo or W, the gap in r²SCAN is typically 0 to 15% below the measured edge of absorption, by our tests."], "values": {"mean_charges_e": {"La": 2.28, "Ta": 3.03, "O": -1.29, "F": -0.81}, "charges_of_unlike_sites_e": {"O1": -1.22, "O2": -1.31, "O3": -1.3, "O4": -1.28}, "mean_basin_volumes_Å3": {"La": 17.8, "Ta": 9.2, "O": 14.4, "F": 15.5}}, "structure": {"cell": {"a": 15.532, "b": 3.915, "c": 6.719, "beta": 114.54}, "sites": [["La", "4i", 0.2991, 0, 0.3013], ["Ta", "4i", 0.0377, 0, 0.3073], ["O", "2a", 0, 0, 0], ["O", "4i", 0.0823, 0, 0.6634], ["O", "4i", 0.1757, 0, 0.4279], ["O", "4i", 0.4531, 0, 0.6588], ["F", "4i", 0.2884, 0, 0.9193]], "relaxed_in": "r²SCAN", "starting_structure": "a guess, made by putting other elements into another crystal's structure, and relaxing or resizing it with learned potentials"}, "ground_state": {"method": "r²SCAN", "program": "our DFT code", "energy_above_hull_meV_per_atom": 0, "magnetic_order": "none"}, "run_times": {"this_property": ["Our DFT code, r²SCAN single point with Bader charges (13 atoms, 240 k-points): 30 s on 4 vCPUs (AMD EPYC)."]}}